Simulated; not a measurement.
{"formula": "MnAs3", "space_group": "Pnma", "property": "magnetic ground state among collinear orders", "method": {"name": "r²SCAN", "program": "dft", "known_error": "On metals of V to Ni other than oxides and halides in our tests, it told rightly whether a magnet has a net moment or is an antiferromagnet in 82 of 96, made strong magnets' net moments 14% too large on average, and gave moments to 13 of 22 that have no magnetic order. Its competing phases and elements may have used any of our builds. Put on one zero, their energies agreed within 0.13 meV per atom in nine of ten, but about one magnetic run in fifty ended in another state."}, "notes": ["The moments are spins alone, and a site's is that within a sphere whose radius is about 0.4 of its atom's shortest bond.", "A label such as As2 counts that element's sites, in the structure's order.", "The polarisation is averaged over about 0.1 eV.", "Moments that are too large can reverse the polarisation's sign, as they do in iron.", "In our tests r²SCAN made most magnetic metals' net moments too large, a few by over half. A weak moment can be several times too large, and even a large one may not be real."], "caution": "Some of these results are doubtful; see the notes after them.", "structure": {"cell": {"a": 16.505, "b": 3.879, "c": 5.148}, "sites": [["Mn", "4c", 0.1587, 0.25, 0.1639], ["As", "4c", 0.013, 0.25, 0.3484], ["As", "4c", 0.2988, 0.25, 0.9623], ["As", "4c", 0.3804, 0.25, 0.361]], "relaxed_in": "r²SCAN", "starting_structure": "a guess, made by putting other elements into a known structure and scaling its cell"}, "values": {"magnetic_order": "ferromagnetic", "kind_of_order_is_decided_in_this_method": false, "net_moment_μB_per_formula_unit": 3.59, "magnetisation_T": 0.51, "site_moments_μB": {"Mn": 3.67, "As2": -0.15}, "spin_polarisation_at_fermi_level_percent": 14, "list_of_orders": [{"order": "parallel spins", "energy_meV_per_magnetic_atom": 0}, {"order": "spins opposed in none of the Mn–Mn pairs at 3.88 Å, none at 4.41 Å and all at 5.83 Å", "energy_meV_per_magnetic_atom": 6.5}, {"order": "spins opposed in none of the Mn–Mn pairs at 3.88 Å, half at 4.41 Å and all at 5.83 Å", "energy_meV_per_magnetic_atom": 14.6}, {"order": "spins opposed in none of the Mn–Mn pairs at 3.88 Å, half at 4.41 Å and none at 5.83 Å", "energy_meV_per_magnetic_atom": 19.9}, {"order": "spins opposed in all of the Mn–Mn pairs at 3.88 Å, half at 4.41 Å and half at 5.83 Å", "energy_meV_per_magnetic_atom": 73}]}, "ground_state": {"method": "r²SCAN", "program": "dft", "energy_above_hull_meV_per_atom": 66}, "notes_on_the_results": {"notes": ["By their coarse meshes of k-points, the list's energies can be several meV off.", "The magnetic order is undecided, since the lowest states are too close to rank with confidence. One of them has opposed spins and no net moment, and the values are for another.", "This is the lowest state found from 15 collinear starts. The list's distances and energies, per Mn, are from rougher runs with fewer k-points, on the structure relaxed from parallel spins. With the two compared states relaxed and with the full k-points, the best other state lies 0.7 meV per Mn higher. The list leaves out further states, from +39 up."]}}